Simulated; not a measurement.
{"material": "amorphous Ge₃₀S₅₈.₈Te₁₁.₂", "family": "chalcogenide glasses", "design": {"Ge": 30, "As": 0, "Sb": 0, "Si": 0, "Ga": 0, "chalcogens": {"S": 84, "Te": 16}}, "nominal_atomic_percent": {"Ge": 30, "S": 58.8, "Te": 11.2}, "method": "One small cell of this glass, which a learned potential quenched from the melt. r²SCAN-D3 in the DFT code relaxed the atoms without spin, in a cell whose volume the potential had set, and HSE06 was run on the result. A gap lies between a cell's highest filled and lowest empty levels at Γ. The gap without tail states leaves about four orbitals per hundred atoms out of each band. The formation energy is from the elements' crystals, with no correction. The quench is many orders of magnitude faster than any real melt's, and the glass has no hydrogen or pores, so a deposited film may be denser or lighter. This composition may crystallise or unmix when it is really melted. In tests r²SCAN-D3 lowered the potential's resting cells by 20 to 75 meV/atom, so the potential's structures are approximate.", "check_against_measurements": "None of these values has been checked against measurements.", "atoms_in_the_cell": {"Ge": 24, "S": 47, "Te": 9}, "shows_crystalline_order": false, "formation_energy_ev_per_atom": -0.22, "r2scan_gap_ev": 1.077, "r2scan_gap_without_tail_states_ev": 1.811, "hse06_gap_ev": 1.629, "hse06_gap_without_tail_states_ev": 2.418, "relaxation": {"converged": true, "steps": 16, "energy_change_ev": -1.404, "largest_force_left_ev_per_angstrom": 0.036}, "structure_from_the_learned_potential": {"cubic_cell_side_angstrom": 13.555, "positions_angstrom": {"Ge": [[12.703, 6.538, 0.29], [1.921, 3.586, 5.122], [6.507, 8.709, 3.576], [2.398, 11.22, 11.692], [3.751, 5.325, 7.692], [7.984, 12.19, 12.137], [8.18, 0.932, 9.696], [1.85, 4.516, 12.771], [3.413, 13.118, 1.208], [11.586, 8.984, 1.552], [4.5, 7.31, 1.421], [6.716, 12.095, 2.026], [1.977, 1.508, 8.257], [3.952, 5.633, 11.003], [3.375, 8.691, 9.255], [9.988, 11.804, 1.253], [10.061, 8.059, 9.686], [4.079, 6.074, 4.295], [9.134, 11.333, 8.942], [8.914, 8.911, 6.489], [1.637, 0.837, 4.027], [13.521, 12.641, 6.77], [2.943, 11.873, 8.458], [2.075, 1.092, 11.969]], "S": [[10.168, 12.015, 12.588], [6.93, 10.858, 3.891], [2.913, 2.084, 10.177], [11.559, 12.104, 6.129], [8.212, 10.999, 6.898], [0.728, 2.597, 12.952], [6.504, 11.214, 13.537], [12.763, 10.437, 2.789], [1.876, 5.698, 4.447], [7.425, 10.975, 10.341], [11.56, 6.846, 2.191], [0.12, 2.4, 4.561], [6.555, 0.193, 8.364], [4.113, 10.138, 7.694], [7.91, 7.611, 4.927], [0.804, 12.826, 11.699], [8.535, 3.123, 9.358], [8.228, 3.243, 7.327], [1.424, 0.34, 1.864], [5.083, 4.681, 9.338], [12.674, 8.693, 13.162], [2.494, 7.138, 7.853], [1.698, 5.61, 10.83], [6.718, 8.002, 1.493], [3.454, 2.155, 4.381], [11.97, 12.254, 2.214], [5.214, 5.233, 6.018], [4.092, 4.385, 12.846], [5.055, 13.456, 2.686], [1.187, 5.829, 0.907], [0.785, 11.264, 8.351], [3.432, 0.164, 7.266], [8.576, 13.345, 2.017], [7.531, 0.801, 11.831], [13.406, 1.016, 7.993], [4.27, 8.322, 3.991], [4.862, 5.213, 2.446], [4.029, 0.804, 13.031], [8.377, 7.669, 8.284], [10.036, 13.364, 9.185], [4.006, 12.103, 10.438], [9.464, 9.671, 1.646], [1.736, 9.275, 10.737], [1.395, 12.412, 5.015], [10.946, 10.106, 9.431], [2.028, 3.734, 7.405], [11.854, 5.236, 12.226]], "Te": [[9.158, 8.026, 12.145], [6.154, 2.077, 6.903], [9.938, 4.158, 13.229], [7.89, 5.611, 12.046], [11.463, 9.179, 5.942], [11.829, 6.457, 6.378], [3.008, 10.627, 0.594], [11.952, 6.341, 9.112], [5.175, 7.91, 10.97]]}}, "structure_relaxed_by_dft": {"cubic_cell_side_angstrom": 13.555, "positions_angstrom": {"Ge": [[12.744, 6.436, 0.601], [1.811, 3.772, 5.14], [6.48, 8.734, 3.39], [2.344, 11.342, 11.625], [3.672, 5.428, 7.807], [8.053, 12.159, 12.078], [8.257, 0.864, 9.682], [1.771, 4.479, 12.827], [3.468, 13.314, 1.123], [11.723, 8.846, 1.929], [4.42, 7.141, 1.431], [6.768, 12.167, 1.89], [2.073, 1.576, 8.179], [3.85, 5.767, 11.126], [3.431, 8.796, 9.368], [10.113, 11.609, 1.22], [9.936, 7.875, 9.635], [4.076, 6.102, 4.356], [9.219, 11.247, 8.874], [8.942, 8.876, 6.437], [1.608, 1.087, 3.969], [13.522, 12.724, 6.653], [3.048, 11.886, 8.355], [1.983, 1.117, 11.812]], "S": [[10.199, 11.799, 12.564], [6.254, 10.918, 3.679], [2.97, 2.135, 10.092], [11.557, 12.179, 6.238], [8.306, 10.978, 6.832], [0.571, 2.603, 12.668], [6.597, 11.169, 13.472], [12.663, 10.489, 3.113], [1.854, 5.923, 4.686], [7.44, 11.026, 10.248], [11.682, 6.702, 2.549], [0.053, 2.668, 4.42], [6.681, 0.11, 8.292], [4.269, 10.11, 7.739], [7.79, 7.705, 4.843], [0.688, 12.886, 11.594], [8.662, 3.025, 9.271], [8.517, 2.894, 7.217], [1.679, 0.931, 1.781], [4.903, 4.681, 9.442], [12.814, 8.59, 13.541], [2.365, 7.188, 8.155], [1.61, 5.747, 10.997], [6.676, 7.894, 1.403], [3.402, 2.354, 4.585], [12.323, 11.876, 1.622], [5.179, 5.482, 6.192], [4.032, 4.421, 12.897], [5.29, 0.255, 2.333], [1.154, 5.519, 1.141], [0.919, 11.311, 8.119], [3.498, 0.188, 7.145], [8.758, 13.137, 2.15], [7.644, 0.778, 11.835], [13.533, 1.177, 7.791], [4.205, 8.287, 3.827], [4.843, 5.091, 2.629], [3.947, 0.876, 12.835], [8.278, 7.596, 8.161], [10.103, 13.253, 9.238], [3.959, 12.209, 10.396], [9.595, 9.544, 1.828], [1.641, 9.458, 10.621], [1.288, 12.65, 4.765], [10.902, 9.897, 9.391], [1.913, 3.861, 7.444], [11.837, 5.142, 12.555]], "Te": [[9.045, 7.959, 12.077], [6.269, 2.096, 6.959], [9.911, 4.131, 13.525], [7.983, 5.481, 12.027], [11.493, 8.706, 5.892], [11.463, 6.027, 6.468], [2.917, 10.822, 0.559], [11.826, 6.151, 9.186], [5.164, 8.015, 11.119]]}}, "run_times": ["a learned potential's quench at 0.5 K/ps in LAMMPS, 4 melts to a run, 4 runs (400 to 401 atoms): 5,592 to 7,645 s each on 4 vCPUs (AMD EPYC).", "a learned potential's quench of 6 small cells in LAMMPS (80 atoms): 206 s on 4 vCPUs (AMD EPYC).", "r²SCAN-D3 relaxation, 6 runs (80 atoms): 102 to 468 s each on 16 vCPUs (AMD EPYC, Intel Xeon).", "r²SCAN-D3 single point, 6 runs (80 atoms): 7 to 22 s each on 16 vCPUs (AMD EPYC, Intel Xeon).", "HSE06 single point, 6 runs (80 atoms): 17 to 56 s each on 16 vCPUs (AMD EPYC, Intel Xeon)."]}